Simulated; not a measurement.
{"material": "P-31c Ti₆O(10-11) on F-43m SiC(110)", "family": "metals on semiconductors and insulators", "design": {"substrate": "SiC", "film": "Ti6O", "fit": 1}, "method": "One abrupt interface between two stoichiometric slabs in vacuum, at 0 K, with the film strained to the substrate. Indices are on the axes of each space group's standard setting. Each crystal was relaxed beforehand in r²SCAN+rVV10 in VASP. The learned potential PET-MAD ranked its faces and endings, and with D3 chose the arrangement, and but for magnetic metals and some other magnets set the film's thinning and inner displacements and each slab's far face, which DFT holds as they are. r²SCAN+rVV10 in our DFT code (PAW, 480 eV, dipole correction) relaxed up to 6 Å on each side of the interface, and the same atoms of each slab alone, for up to three pairs of endings. The values are those of the pair with the highest work of separation less the cost of its two cuts, which is the potential's less what the bare slabs gain in DFT. Band edges are those of the unstrained bulk crystals in HSE06, plus any spin–orbit shift from r²SCAN in VASP, lined up by the atoms' potentials in each slab's middle, and followed to the interface along any field there.", "check_against_measurements": {"summary": "The barriers were compared with published measurements on 249 pairs, whatever face was measured and with a pair's two barriers related by its measured gap, and were 0.45 eV off for electrons and 0.53 for holes (root mean square), with the largest misses on wide gaps. Their differences between two substrates under one metal beat predicting none, though for electrons only narrowly without the gaps of over 5 eV, but those between two metals on one substrate didn't: they were 0.44 eV off against 0.38, though 70% of those measured at 0.2 eV or more had the right sign. The works were compared with those of 62 pairs, mostly from liquid drops on ceramics or glass and then raised by 28% (the median by which the solid metals' calculated surface energies exceed their liquids' measured surface tensions), and were 0.76 J/m² too high on average, most of all on nitrides, SiC and diamond, and their differences were worse than predicting none (1.04 against 0.54 J/m²). The dipole is unchecked. Where two metals' barriers were calculated to differ by 0.65 eV or more, the measured difference was typically a third of that, so a ranking of metals is the calculation's, and may not hold in real contacts. The 25 electron barriers that were calculated at 0.6 eV or less, with 1.5 eV or more for holes, were 0.5 eV too low on average. About a fifth of the library was added after this comparison: most of its magnets, ordered alloys and semimetals, every crystal of over 24 atoms, and those with Pr, Nd or a noble gas. Eleven electron barriers with those metals, seven of them Cr's, were then 0.77 eV off, or 0.43 without Cr on BN, which was 2.2 eV too low. Three more were stopped unfinished.", "properties": {"electron barrier": {"bar": "missed, with an error in a change of substrate of 0.63 eV, against a bar of 0.40 and 1.31 for predicting no change", "least_change_taken_as_resolved": "0.65 eV"}, "hole barrier": {"bar": "missed, with an error in a change of substrate of 0.80 eV, against a bar of 0.40 and 1.71 for predicting no change", "least_change_taken_as_resolved": "0.8 eV"}}, "failed": {"a barrier's change between two metals on one substrate": "an error of 0.44 eV, against a bar of 0.40 and 0.38 for predicting no change", "work of separation": "an error in a change of 1.04 J/m², against a bar of 0.45 and 0.54 for predicting no change"}}, "known_limit": "Against measurements of liquid metals on crystals with a gap, this method's works of separation did worse than predicting no change. They are those of ideal, clean faces, and can be many times the measured ones, above all on diamond, SiC and nitrides. Our DFT code often warns that a k-mesh, which is shifted off Γ, lacks the crystal's symmetry. For 107 bulk crystals with that warning, the HSE06 gaps were within 0.1 eV of VASP's. Its effect on the slabs is untested.", "warnings": ["Nothing tests how far the two crystals would react in time, or whether this interface could be grown. Other faces, endings or oxygen contents can give very different values."], "caution": "Some of these results are doubtful; see the notes after them.", "substrate": {"formula": "SiC", "space_group": "F-43m", "lattice_lengths_A": [4.35, 4.35, 4.35], "face": "(110)", "cells_in_the_ending": 1, "outer_planes_before_relaxing": "SiC, SiC at 1.5 Å", "on_the_relaxed_bare_face": "each element's outermost atom lies at a depth of 0.0 Å for C and 0.2 Å for Si", "hse06_gap_eV": 2.22, "r2scan_rvv10_gap_without_spin_orbit_coupling_eV": 1.68, "spin_orbit_coupling_included": false, "bare_ionisation_energy_eV": 6.72, "bare_electron_affinity_eV": 4.5}, "film": {"formula": "Ti6O", "space_group": "P-31c", "lattice_lengths_A": [5.097, 5.097, 9.437], "face": "(10-11)", "cells_in_the_ending": 1, "outer_planes_before_relaxing": "Ti, Ti at 0.3 Å, Ti at 0.7 Å, Ti at 1.0 Å", "on_the_relaxed_bare_face": "each element's outermost atom lies at a depth of 0.0 Å for Ti and 1.9 Å for O", "note": "The lattice lengths are the unstrained crystal's, and the bare levels the strained film's.", "bare_work_function_eV": 3.56}, "fit": "2 cells of Ti₆O(10-11) on 8 of SiC(110), with [1-210] along [3-3-2], in 107.1 Å² and 276 atoms; the film is strained by +3.8% and −2.9% in the plane and −0.1% along its normal", "values": {"electron_barrier_eV": 0.2, "hole_barrier_eV": 2.03, "work_of_separation_J_per_m2": 4.29, "shortest_distance_across_A": 2.02, "interface_dipole_eV": -1.13}, "standard_errors": {"work_of_separation_J_per_m2": 0.05, "electron_barrier_eV": 0.11, "hole_barrier_eV": 0.11, "interface_dipole_eV": 0.15}, "definitions": {"electron_barrier_eV": "The substrate's conduction edge less the Fermi level.", "hole_barrier_eV": "The Fermi level less the substrate's valence edge.", "work_of_separation_J_per_m2": "The energy to part the interface into two relaxed slabs, with the film still strained.", "shortest_distance_across_A": "The shortest distance between an atom of the substrate and one of the film.", "interface_dipole_eV": "How far joining raises the film's levels against the substrate's, from where a common vacuum level puts them.", "standard_errors": "Rough allowances for tied endings, a field in a slab, charge in r²SCAN's bands or a semimetal's gap on the k-mesh. They aren't statistical, and leave out the method's own error."}, "search": ["the learned potential PET-MAD, with D3's dispersion, relaxed 48 placings of 3 pairs of endings, and has a work of separation of 4.49 J/m² for this one", "SiC ends, before relaxing and in one cell of its face, in SiC, SiC at 1.5 Å", "Ti₆O ends, before relaxing and in one cell of its face, in Ti, Ti at 0.3 Å, Ti at 0.7 Å, Ti at 1.0 Å"], "other_endings": ["in the same DFT with Ti₆O ending in Ti, Ti at 0.3 Å, Ti₂ at 0.8 Å, Ti₂O at 1.5 Å, which ranks 0.11 J/m² behind: electron barrier 0.41 eV, hole barrier 1.82 eV, dipole −1.42 eV and work of separation 4.19 J/m², with a bare work function of 3.49 eV for Ti₆O and Ti–C nearest across (its joined cell's furthest atom, of Ti, moved 1.06 Å; less sure, for states deep in a bare slab's gap)", "in the same DFT with Ti₆O ending in Ti₂, Ti₂O at 0.8 Å, Ti₂O at 1.5 Å, Ti₂ at 2.1 Å, which ranks 0.35 J/m² behind: electron barrier 0.41 eV, hole barrier 1.81 eV, dipole −1.53 eV and work of separation 3.93 J/m², with a bare work function of 3.38 eV for Ti₆O and Ti–C nearest across (its joined cell's furthest atom, of Ti, moved 1.00 Å; less sure, for states deep in a bare slab's gap)", "another pair of endings ties with the first, in this ranking or in the potential's alone, so its values could have come first"], "bonding": "shortest distance across 2.02 Å (Ti–C, the film's atom first); contacts within 1.17 times their covalent radii and 0.7 Å of both atoms' shortest: Ti–C 18.7 per nm² at 2.02–2.74 Å, Ti–Si 24.3 per nm² at 2.40–3.07 Å", "structure": {"cell_A": [[-9.228, -4.35, 0.0], [6.152, -8.701, 0.0], [0.0, 0.0, 43.2]], "symbols": "Si C Si C Si C Si C Si C Si C Si C Si C Si C Si C Si C Si C Si C Si C Si C Si C Si C Si C Si C Si C Si C Si C Si C Si C Si C Si C Si C Si C Si C Si C Si C Si C Si C Si C Si C Si C Si C Si C Si C Si C Si C Si C Si C Si C Si C Si C Si C Si C Si C Si C Si C Si C Si C Si C Si C Si C Si C Si C Si C Si C Si C Si C Si C Si C Si C Si C Si C Si C Si C Si C Si C Si C Si C Si C Si C Si C Si C Si C Si C Si C Si C Si C Si C Si C Si C Si C Si C Si C Si C Si C Si C Si C Si C Si C Si C Si C Ti Ti Ti O Ti Ti O Ti Ti Ti Ti Ti Ti Ti Ti Ti Ti O Ti Ti O Ti Ti Ti Ti Ti Ti Ti Ti Ti Ti O Ti Ti O Ti Ti Ti Ti Ti Ti Ti Ti Ti Ti O Ti Ti O Ti Ti Ti Ti Ti Ti Ti Ti Ti Ti O Ti Ti O Ti Ti Ti Ti Ti Ti Ti Ti Ti Ti O Ti Ti O Ti Ti Ti Ti Ti Ti Ti", "substrate_atoms": 192, "positions_from_the_learned_potential_A": [[-4.62, -2.4, 7.24], [-6.15, -3.22, 7.0], [-6.15, -4.35, 8.47], [1.54, -9.76, 8.51], [-4.62, -2.18, 10.08], [-6.15, -3.27, 10.05], [-6.15, -4.35, 11.59], [1.54, -9.78, 11.6], [-4.61, -2.18, 13.13], [-6.15, -3.26, 13.13], [-6.15, -4.35, 14.67], [1.54, -9.79, 14.67], [-4.61, -2.18, 16.21], [-6.15, -3.26, 16.21], [-6.15, -4.35, 17.75], [1.54, -9.79, 17.75], [1.53, -10.88, 19.27], [-6.16, -3.27, 19.29], [-6.15, -4.35, 20.82], [1.53, -9.77, 20.8], [1.57, -10.81, 22.35], [-6.14, -3.21, 22.38], [-6.19, -4.49, 23.76], [1.56, -9.68, 23.92], [-1.54, -6.75, 7.24], [-3.08, -7.57, 7.0], [-3.08, -8.7, 8.47], [-1.54, -5.41, 8.51], [-1.54, -6.53, 10.08], [-3.08, -7.62, 10.05], [-3.08, -8.7, 11.59], [-1.54, -5.43, 11.6], [-1.54, -6.53, 13.13], [-3.08, -7.61, 13.13], [-3.08, -8.7, 14.67], [-1.54, -5.44, 14.67], [-1.54, -6.53, 16.21], [-3.08, -7.61, 16.21], [-3.08, -8.7, 17.75], [-1.54, -5.44, 17.75], [-1.54, -6.52, 19.29], [-3.08, -7.61, 19.29], [-3.08, -8.71, 20.81], [-1.56, -5.43, 20.85], [-1.56, -6.53, 22.38], [-3.1, -7.62, 22.37], [-3.11, -8.84, 23.81], [-1.64, -5.54, 23.97], [-1.54, -2.4, 7.24], [-3.08, -3.22, 7.0], [-3.08, -4.35, 8.47], [-1.54, -1.06, 8.51], [-1.54, -2.18, 10.08], [-3.08, -3.27, 10.05], [-3.08, -4.35, 11.59], [-1.54, -1.08, 11.6], [-1.54, -2.18, 13.13], [-3.08, -3.26, 13.13], [-3.08, -4.35, 14.67], [-1.54, -1.09, 14.67], [-1.54, -2.18, 16.21], [-3.08, -3.26, 16.21], [-3.08, -4.35, 17.75], [-1.54, -1.09, 17.75], [-1.53, -2.18, 19.27], [-3.08, -3.26, 19.27], [-3.08, -4.34, 20.79], [-1.52, -1.08, 20.8], [-1.53, -2.12, 22.36], [-3.06, -3.18, 22.28], [-3.03, -4.24, 23.79], [-1.52, -1.02, 23.92], [1.53, -6.75, 7.24], [-0.0, -7.57, 7.0], [-0.0, -8.7, 8.47], [1.54, -5.41, 8.51], [1.54, -6.53, 10.08], [-0.0, -7.62, 10.05], [-0.0, -8.7, 11.59], [1.54, -5.43, 11.6], [1.54, -6.53, 13.13], [0.0, -7.61, 13.13], [0.0, -8.7, 14.67], [1.54, -5.44, 14.67], [1.54, -6.53, 16.21], [0.0, -7.61, 16.21], [0.0, -8.7, 17.75], [1.54, -5.44, 17.75], [1.54, -6.52, 19.28], [-0.0, -7.6, 19.28], [-0.01, -8.68, 20.81], [1.53, -5.43, 20.83], [1.53, -6.54, 22.35], [-0.03, -7.58, 22.33], [-0.13, -8.45, 24.0], [1.55, -5.59, 23.92], [1.53, -2.4, 7.24], [-0.0, -3.22, 7.0], [-0.0, -4.35, 8.47], [-7.69, -5.41, 8.51], [1.54, -2.18, 10.08], [-0.0, -3.27, 10.05], [-0.0, -4.35, 11.59], [-7.69, -5.43, 11.6], [-7.69, -6.53, 13.13], [0.0, -3.26, 13.13], [0.0, -4.35, 14.67], [-7.69, -5.44, 14.67], [1.54, -2.18, 16.21], [0.0, -3.26, 16.21], [0.0, -4.35, 17.75], [-7.69, -5.44, 17.75], [-7.68, -6.53, 19.29], [-0.0, -3.27, 19.31], [-0.01, -4.35, 20.85], [-7.68, -5.46, 20.87], [1.55, -2.24, 22.41], [-0.02, -3.27, 22.46], [-0.07, -4.55, 23.92], [-7.7, -5.54, 23.98], [-1.54, -11.1, 7.24], [-3.08, -11.92, 7.0], [-3.08, -13.05, 8.47], [-1.54, -9.76, 8.51], [-1.54, -10.88, 10.08], [-3.08, -11.97, 10.05], [-3.08, -13.05, 11.59], [-1.54, -9.78, 11.6], [-1.54, -10.88, 13.13], [-3.08, -11.96, 13.13], [-9.23, -4.35, 14.67], [-1.54, -9.79, 14.67], [-1.54, -10.88, 16.21], [-3.08, -11.96, 16.21], [0.0, -0.0, 17.75], [-1.54, -9.79, 17.75], [-1.54, -10.87, 19.27], [-3.07, -11.96, 19.27], [-9.21, -4.36, 20.78], [-1.53, -9.77, 20.8], [-1.54, -10.83, 22.32], [-3.03, -11.94, 22.27], [-2.94, -12.95, 23.81], [-1.5, -9.77, 23.87], [4.61, -6.75, 7.24], [3.07, -7.57, 7.0], [3.08, -8.7, 8.47], [-4.62, -9.76, 8.51], [4.61, -6.53, 10.08], [3.07, -7.62, 10.05], [3.08, -8.7, 11.59], [-4.62, -9.78, 11.6], [-4.61, -10.88, 13.13], [3.08, -7.61, 13.13], [3.08, -8.7, 14.67], [-4.61, -9.79, 14.67], [-4.61, -10.88, 16.21], [3.08, -7.61, 16.21], [3.08, -8.7, 17.75], [-4.61, -9.79, 17.75], [-4.61, -10.88, 19.28], [3.08, -7.6, 19.25], [3.08, -8.7, 20.74], [-4.61, -9.79, 20.83], [4.63, -6.56, 22.35], [3.08, -7.59, 22.22], [3.07, -8.71, 23.66], [-4.57, -9.99, 24.0], [-4.62, -6.75, 7.24], [-6.15, -7.57, 7.0], [-6.15, -8.7, 8.47], [-4.62, -5.41, 8.51], [-4.62, -6.53, 10.08], [-6.15, -7.62, 10.05], [-6.15, -8.7, 11.59], [-4.62, -5.43, 11.6], [-4.61, -6.53, 13.13], [-6.15, -7.61, 13.13], [-6.15, -8.7, 14.67], [-4.61, -5.44, 14.67], [-4.61, -6.53, 16.21], [-6.15, -7.61, 16.21], [-6.15, -8.7, 17.75], [-4.61, -5.44, 17.75], [-4.62, -6.52, 19.28], [-6.15, -7.62, 19.29], [3.07, -4.37, 20.82], [-4.62, -5.43, 20.83], [-4.63, -6.55, 22.34], [-6.15, -7.66, 22.39], [3.12, -4.47, 23.91], [-4.59, -5.46, 23.83], [-7.1, -6.06, 36.2], [-1.35, -12.03, 35.85], [1.57, -7.49, 35.55], [-8.63, -5.01, 35.55], [1.04, -4.59, 35.31], [-0.55, -2.29, 34.92], [0.06, -6.38, 34.92], [5.38, -8.02, 34.76], [-1.08, -8.01, 34.31], [-1.38, -5.12, 34.15], [-7.72, -5.09, 33.62], [2.83, -8.55, 33.41], [1.0, -6.39, 33.03], [0.72, -3.4, 32.74], [-1.0, -1.18, 32.34], [0.24, -9.07, 32.12], [-1.47, -6.87, 31.67], [3.76, -8.6, 31.55], [-1.81, -3.89, 31.43], [-1.95, -12.48, 30.99], [1.72, -3.41, 30.9], [2.32, -7.34, 30.8], [0.61, -5.12, 30.33], [0.27, -2.17, 30.13], [4.7, -8.63, 29.75], [-0.18, -7.83, 29.41], [-6.57, -7.88, 28.92], [-6.89, -4.95, 28.74], [-2.35, -11.36, 28.36], [1.73, -6.22, 28.18], [0.16, -3.74, 27.78], [0.75, -7.93, 27.53], [-0.31, -0.85, 27.53], [-0.28, -9.67, 27.2], [-1.29, -2.52, 26.71], [-0.79, -6.92, 26.6], [-6.6, -6.66, 25.95], [-7.54, -4.14, 26.0], [1.7, -7.82, 25.69], [1.56, -4.87, 25.87], [-0.1, -2.23, 25.05], [4.58, -7.62, 25.21], [-2.49, -3.88, 36.2], [3.27, -9.86, 35.85], [-3.05, -9.67, 35.55], [-4.02, -2.84, 35.55], [-3.57, -6.76, 35.31], [-5.17, -4.47, 34.92], [-4.55, -8.55, 34.92], [0.76, -10.2, 34.76], [3.53, -5.83, 34.31], [-6.0, -7.29, 34.15], [-3.11, -2.91, 33.62], [-1.78, -10.73, 33.41], [-3.61, -8.56, 33.03], [-3.89, -5.57, 32.74], [-5.62, -3.36, 32.34], [4.85, -6.9, 32.12], [3.14, -4.69, 31.67], [-0.86, -10.78, 31.55], [-6.42, -6.06, 31.43], [2.66, -10.31, 30.99], [-2.89, -5.59, 30.9], [-2.29, -9.52, 30.8], [-4.0, -7.29, 30.33], [-4.35, -4.35, 30.2], [0.09, -10.81, 29.77], [-4.73, -9.9, 29.42], [-1.93, -5.61, 28.96], [-2.23, -2.64, 28.61], [2.22, -9.16, 28.3], [-2.68, -8.37, 28.15], [-4.38, -6.23, 27.66], [-3.73, -10.02, 27.57], [-4.85, -3.12, 27.75], [4.17, -7.24, 27.38], [-5.89, -4.94, 27.02], [-4.88, -8.9, 26.2], [-1.87, -4.39, 26.04], [-3.1, -1.77, 25.8], [-2.58, -10.3, 25.8], [-3.26, -6.66, 25.07], [-4.6, -4.38, 25.63], [0.12, -10.88, 24.72]], "relaxed_positions_A": [[-4.62, -2.4, 7.24], [-6.15, -3.22, 7.0], [-6.15, -4.35, 8.47], [1.54, -9.76, 8.51], [-4.62, -2.18, 10.08], [-6.15, -3.27, 10.05], [-6.15, -4.35, 11.59], [1.54, -9.78, 11.6], [-4.61, -2.18, 13.13], [-6.15, -3.26, 13.13], [-6.15, -4.35, 14.67], [1.54, -9.79, 14.67], [-4.61, -2.18, 16.21], [-6.15, -3.26, 16.21], [-6.15, -4.35, 17.75], [1.54, -9.79, 17.75], [1.53, -10.88, 19.28], [-6.16, -3.27, 19.29], [-6.15, -4.35, 20.82], [1.53, -9.78, 20.81], [1.56, -10.82, 22.38], [-6.15, -3.22, 22.35], [-6.18, -4.42, 23.79], [1.57, -9.67, 23.95], [-1.54, -6.75, 7.24], [-3.08, -7.57, 7.0], [-3.08, -8.7, 8.47], [-1.54, -5.41, 8.51], [-1.54, -6.53, 10.08], [-3.08, -7.62, 10.05], [-3.08, -8.7, 11.59], [-1.54, -5.43, 11.6], [-1.54, -6.53, 13.13], [-3.08, -7.61, 13.13], [-3.08, -8.7, 14.67], [-1.54, -5.44, 14.67], [-1.54, -6.53, 16.21], [-3.08, -7.61, 16.21], [-3.08, -8.7, 17.75], [-1.54, -5.44, 17.75], [-1.54, -6.52, 19.3], [-3.08, -7.61, 19.29], [-3.08, -8.7, 20.82], [-1.56, -5.43, 20.87], [-1.57, -6.53, 22.42], [-3.11, -7.62, 22.39], [-3.12, -8.84, 23.86], [-1.62, -5.54, 24.04], [-1.54, -2.4, 7.24], [-3.08, -3.22, 7.0], [-3.08, -4.35, 8.47], [-1.54, -1.06, 8.51], [-1.54, -2.18, 10.08], [-3.08, -3.27, 10.05], [-3.08, -4.35, 11.59], [-1.54, -1.08, 11.6], [-1.54, -2.18, 13.13], [-3.08, -3.26, 13.13], [-3.08, -4.35, 14.67], [-1.54, -1.09, 14.67], [-1.54, -2.18, 16.21], [-3.08, -3.26, 16.21], [-3.08, -4.35, 17.75], [-1.54, -1.09, 17.75], [-1.53, -2.18, 19.29], [-3.08, -3.26, 19.28], [-3.08, -4.34, 20.82], [-1.52, -1.09, 20.82], [-1.52, -2.13, 22.4], [-3.06, -3.2, 22.32], [-3.03, -4.19, 23.88], [-1.52, -1.01, 23.95], [1.53, -6.75, 7.24], [-0.0, -7.57, 7.0], [-0.0, -8.7, 8.47], [1.54, -5.41, 8.51], [1.54, -6.53, 10.08], [-0.0, -7.62, 10.05], [-0.0, -8.7, 11.59], [1.54, -5.43, 11.6], [1.54, -6.53, 13.13], [0.0, -7.61, 13.13], [0.0, -8.7, 14.67], [1.54, -5.44, 14.67], [1.54, -6.53, 16.21], [0.0, -7.61, 16.21], [0.0, -8.7, 17.75], [1.54, -5.44, 17.75], [1.53, -6.52, 19.29], [-0.0, -7.6, 19.28], [-0.01, -8.68, 20.83], [1.53, -5.43, 20.84], [1.53, -6.54, 22.37], [-0.03, -7.58, 22.35], [-0.13, -8.44, 24.03], [1.55, -5.62, 23.98], [1.53, -2.4, 7.24], [-0.0, -3.22, 7.0], [-0.0, -4.35, 8.47], [-7.69, -5.41, 8.51], [1.54, -2.18, 10.08], [-0.0, -3.27, 10.05], [-0.0, -4.35, 11.59], [-7.69, -5.43, 11.6], [-7.69, -6.53, 13.13], [0.0, -3.26, 13.13], [0.0, -4.35, 14.67], [-7.69, -5.44, 14.67], [1.54, -2.18, 16.21], [0.0, -3.26, 16.21], [0.0, -4.35, 17.75], [-7.69, -5.44, 17.75], [-7.69, -6.54, 19.3], [-0.0, -3.27, 19.31], [-0.01, -4.35, 20.86], [-7.68, -5.47, 20.87], [1.55, -2.23, 22.43], [-0.02, -3.28, 22.46], [-0.04, -4.52, 23.98], [-7.68, -5.52, 24.02], [-1.54, -11.1, 7.24], [-3.08, -11.92, 7.0], [-3.08, -13.05, 8.47], [-1.54, -9.76, 8.51], [-1.54, -10.88, 10.08], [-3.08, -11.97, 10.05], [-3.08, -13.05, 11.59], [-1.54, -9.78, 11.6], [-1.54, -10.88, 13.13], [-3.08, -11.96, 13.13], [-9.23, -4.35, 14.67], [-1.54, -9.79, 14.67], [-1.54, -10.88, 16.21], [-3.08, -11.96, 16.21], [0.0, 0.0, 17.75], [-1.54, -9.79, 17.75], [-1.54, -10.87, 19.28], [-3.07, -11.97, 19.28], [-9.21, -4.36, 20.8], [-1.54, -9.77, 20.81], [-1.53, -10.83, 22.34], [-3.02, -11.95, 22.29], [-2.92, -12.91, 23.88], [-1.5, -9.77, 23.9], [4.61, -6.75, 7.24], [3.07, -7.57, 7.0], [3.08, -8.7, 8.47], [-4.62, -9.76, 8.51], [4.61, -6.53, 10.08], [3.07, -7.62, 10.05], [3.08, -8.7, 11.59], [-4.62, -9.78, 11.6], [-4.61, -10.88, 13.13], [3.08, -7.61, 13.13], [3.08, -8.7, 14.67], [-4.61, -9.79, 14.67], [-4.61, -10.88, 16.21], [3.08, -7.61, 16.21], [3.08, -8.7, 17.75], [-4.61, -9.79, 17.75], [-4.61, -10.88, 19.28], [3.08, -7.61, 19.25], [3.08, -8.71, 20.76], [-4.61, -9.79, 20.83], [4.62, -6.56, 22.37], [3.08, -7.6, 22.22], [3.07, -8.68, 23.7], [-4.58, -10.0, 23.99], [-4.62, -6.75, 7.24], [-6.15, -7.57, 7.0], [-6.15, -8.7, 8.47], [-4.62, -5.41, 8.51], [-4.62, -6.53, 10.08], [-6.15, -7.62, 10.05], [-6.15, -8.7, 11.59], [-4.62, -5.43, 11.6], [-4.61, -6.53, 13.13], [-6.15, -7.61, 13.13], [-6.15, -8.7, 14.67], [-4.61, -5.44, 14.67], [-4.61, -6.53, 16.21], [-6.15, -7.61, 16.21], [-6.15, -8.7, 17.75], [-4.61, -5.44, 17.75], [-4.62, -6.52, 19.29], [-6.15, -7.62, 19.29], [3.07, -4.37, 20.82], [-4.62, -5.44, 20.84], [-4.64, -6.55, 22.37], [-6.15, -7.66, 22.38], [3.12, -4.47, 23.9], [-4.65, -5.48, 23.88], [-7.1, -6.03, 36.24], [-1.35, -12.0, 35.89], [1.57, -7.46, 35.6], [-8.63, -4.98, 35.59], [1.04, -4.55, 35.35], [-0.55, -2.26, 34.97], [0.06, -6.34, 34.97], [5.38, -7.99, 34.81], [-1.08, -7.98, 34.36], [-1.38, -5.09, 34.2], [-7.72, -5.05, 33.67], [2.83, -8.52, 33.46], [1.0, -6.35, 33.08], [0.72, -3.37, 32.78], [-1.0, -1.15, 32.38], [0.24, -9.04, 32.17], [-1.47, -6.84, 31.71], [3.76, -8.57, 31.59], [-1.8, -3.85, 31.48], [-1.95, -12.45, 31.04], [1.72, -3.38, 30.95], [2.32, -7.31, 30.85], [0.61, -5.08, 30.38], [0.28, -2.13, 30.18], [4.7, -8.61, 29.78], [-0.19, -7.8, 29.46], [-6.61, -7.91, 28.95], [-6.89, -4.88, 28.83], [-2.33, -11.36, 28.4], [1.72, -6.2, 28.21], [0.15, -3.77, 27.83], [0.77, -7.91, 27.6], [-0.34, -0.8, 27.56], [-0.24, -9.66, 27.24], [-1.22, -2.5, 26.76], [-0.79, -6.94, 26.62], [-6.34, -6.62, 25.71], [-7.51, -4.15, 26.04], [1.69, -7.73, 25.68], [1.67, -4.8, 25.92], [-0.06, -2.2, 25.09], [4.56, -7.65, 25.26], [-2.49, -3.85, 36.24], [3.27, -9.83, 35.89], [-3.05, -9.64, 35.6], [-4.02, -2.8, 35.59], [-3.57, -6.73, 35.35], [-5.17, -4.44, 34.97], [-4.55, -8.52, 34.97], [0.76, -10.17, 34.81], [3.53, -5.8, 34.36], [-6.0, -7.26, 34.2], [-3.11, -2.88, 33.67], [-1.78, -10.69, 33.46], [-3.61, -8.53, 33.08], [-3.89, -5.54, 32.78], [-5.62, -3.33, 32.38], [4.85, -6.87, 32.17], [3.14, -4.66, 31.71], [-0.86, -10.75, 31.59], [-6.42, -6.03, 31.48], [2.66, -10.28, 31.04], [-2.89, -5.56, 30.95], [-2.29, -9.49, 30.85], [-4.0, -7.26, 30.38], [-4.36, -4.3, 30.25], [0.09, -10.81, 29.82], [-4.71, -9.85, 29.49], [-1.95, -5.6, 29.03], [-2.2, -2.61, 28.65], [2.29, -9.13, 28.29], [-2.66, -8.33, 28.18], [-4.35, -6.18, 27.7], [-3.68, -9.98, 27.63], [-4.8, -3.14, 27.83], [4.18, -7.12, 27.48], [-5.89, -4.97, 27.09], [-4.76, -8.96, 26.09], [-1.84, -4.38, 26.09], [-3.04, -1.81, 25.77], [-2.53, -10.35, 25.83], [-3.28, -6.62, 25.06], [-4.63, -4.36, 25.68], [0.18, -10.84, 24.84]], "largest_force_eV_per_A": 0.059}, "notes_on_the_results": {"warnings": ["The slab of SiC carries a field, by which its levels are put 0.15 eV lower at the interface than in its middle. The values are less sure for that.", "Alone, the slab of SiC has states deep in its gap, as a face that isn't fully reconstructed does. Its bare levels, the dipole and the work may therefore be far from a real surface's, and so may the line-up where the crystals hardly bond.", "The joined cell has rearranged, moving an atom of Ti in Ti₆O by 1.4 Å, and another search could end elsewhere."]}, "run_times": ["structure search with the learned potential PET-MAD and D3 (276 atoms): 986 s on 16 vCPUs (AMD EPYC).", "r²SCAN+rVV10 potentials and edges of a bulk crystal in our DFT code (2 atoms): 6 s on 16 vCPUs (Intel Xeon).", "HSE06 band edges of a bulk crystal in our DFT code (2 atoms): 8 s on 16 vCPUs (Intel Xeon).", "r²SCAN+rVV10 relaxation of a slab in our DFT code, 7 runs (84 to 276 atoms): 162 to 1,239 s each on 16 vCPUs (AMD EPYC, Intel Xeon).", "r²SCAN+rVV10 single point of a slab in our DFT code, 3 runs (276 atoms): 284 to 368 s each on 60 vCPUs (AMD EPYC, Intel Xeon).", "r²SCAN+rVV10 single point of a slab in our DFT code, 4 runs (84 to 192 atoms): 148 to 253 s each on 16 vCPUs (Intel Xeon)."]}